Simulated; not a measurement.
{"capacitor": "A film of wurtzite GaN (0001), 8 cation planes thick, at the polar bulk's lattice, between Pd(111) electrodes", "model": "It's a periodic stack at 0 K, which starts as one domain with abrupt, coherent interfaces, though the search may move their outermost anions. One slab of the electrode joins the film's top to the next image's bottom, which shorts the capacitor. The cell's area is 26.3 Å², each plane has 3 of the film's cations, and the electrodes are strained onto it. Unless a change is named, the film starts stoichiometric, in whole bilayers. Polarisation is counted from the flat, layered form's, so it points to the metal-polar face.", "method": "Plane-wave PAW DFT in VASP 6.6.1 at 520 eV, with 6 irreducible k-points, Gaussian smearing of 0.15 eV and no spin. For each face the learned potential PET-MAD proposed structures, from a basin-hopping search of the registry and the outermost atoms' places, at one orientation of the electrode. Where it found several low ones, they were ranked by three DFT steps each, in a film of 6 cation planes whose middle was held as in the bulk. The whole stack's atoms and its third cell vector were then relaxed in r²SCAN+rVV10, with PET-MAD proposing the steps. Every other method is a single point on that structure. A barrier is the distance from the Fermi level to the film's band edge, extrapolated to its outermost cations along the straight line of the electrostatic potential at its middle's atoms, whose slope is the field. In a polar (001) fluorite that line is fitted with a tail from each face, which falls to 31% a plane, so its field is the one that the middle would have without the faces' distortions. r²SCAN+rVV10's edges are those of a crystal that repeats the film's middle, on a Γ-centred mesh and without spin–orbit coupling. Each other method's edges are those, moved by its difference from r²SCAN+rVV10 in the bulk. r²SCAN+rVV10, PBEsol, LDA and RPBE, whose gaps are too small, are each self-consistent in the whole stack. The values with HSE06's edges keep r²SCAN+rVV10's potential and Fermi level in the stack. Here HSE06 is also self-consistent in the whole stack, electrode included, on a coarser mesh of 2 irreducible k-points. Its difference from r²SCAN+rVV10 on that mesh is added to r²SCAN+rVV10's values on the usual one. A hybrid isn't reliable in metals, so neither HSE06 value is a reference for the other. As a second code, Quantum ESPRESSO 7.5 repeats PBEsol on the same structure and k-points, with PseudoDojo's norm-conserving pseudopotentials at 84 Ry.", "known_errors": "These ideal interfaces miss our marks against measured ones, which are rough, oxidised and full of defects. Our 52 barriers with HSE06's edges are a mean of 0.6 eV (28%) off, counting three that we couldn't calculate as wholly wrong, and their changes between electrodes 0.47 eV (94%), with 71% of signs right. In GaN the Fermi level always came out too near the valence band, by up to 1.2 eV. In our own tests, HSE06 in the whole stack differed from its edges alone by a mean of 0.15 eV, and by up to 0.7 (25%). An electrode twice as thick moved two stacks' barriers by up to 0.07 eV (3%), and Quantum ESPRESSO matched VASP's PBEsol barriers to a mean of 0.01 eV (under 1%). Faces of nearly the same energy can have very different barriers, and the search can miss a lower one. Between HfO₂, Hf₀.₅Zr₀.₅O₂ and ZrO₂ on one electrode, beyond the usual shift between those films, 30% of the barriers differed by over 0.25 eV (14% of their mean), and the worst by 2.5 eV, which can reverse the change on switching. So such a difference may come from the face that was found, and not from the film or electrode.", "numerical_checks": "The relaxation took 4 DFT points, and left a largest force of 0.026 eV/Å. A single point with spin ended with moments of up to 0.39 µB, on Pd, and an energy 0.094 eV a cell lower. A finer k-mesh moves PBEsol's barriers by up to 0.041 eV (2.2% of its gap), and the voltage across the film from -0.215 to -0.182 V (by 15%). Spin moves r²SCAN+rVV10's barriers by up to 0.005 eV (0.2% of its gap), and the voltage across the film from -0.217 to -0.220 V (by 2%).", "the_film's_bulk": {"lattice": "stress-free", "atoms_in_its_cell": 4, "that_cell's_r²SCAN+rVV10_edges_A": [3.181, 3.181, 5.181], "angles_deg": [90.0, 90.0, 120.0], "gaps_eV": {"r²SCAN+rVV10": 2.32, "PBEsol": 1.91, "LDA": 1.96, "RPBE": 2.01, "TASK": 3.0, "HSE06": 3.25}, "the_polar_phase's_r²SCAN+rVV10_polarisation_across_the_film_uC_per_cm2": 133.9, "its_PBEsol_optical_permittivity": 5.9}, "the_electrodes": {"crystal": "fcc Pd", "face": "Pd(111)", "r²SCAN+rVV10_bulk_a_b_c_A": [3.899, 3.899, 3.899], "principal_strains_to_fit_the_film_percent": [-0.1, -0.1], "atomic_planes": 5, "atoms_in_its_first_plane": {"Pd": 4}}, "outcome_polarised_upwards": "It stays polar, with 100% of the bulk's polarisation across its middle.", "barriers_at_the_bottom_and_top_eV": {"HSE06's edges on r²SCAN+rVV10's line-up": {"for_electrons": [1.89, 1.67], "for_holes": [1.37, 1.59]}, "r²SCAN+rVV10": {"for_electrons": [1.52, 1.3], "for_holes": [0.81, 1.03]}, "PBEsol": {"for_electrons": [1.25, 1.03], "for_holes": [0.67, 0.89]}, "LDA": {"for_electrons": [1.31, 1.09], "for_holes": [0.66, 0.89]}, "RPBE": {"for_electrons": [1.31, 1.09], "for_holes": [0.72, 0.94]}, "HSE06 in the whole stack": {"for_electrons": [2.08, 1.86], "for_holes": [1.18, 1.4]}, "PBEsol in Quantum ESPRESSO": {"for_electrons": [1.26, 1.03], "for_holes": [0.68, 0.91]}}, "upward_field_in_the_film_MV_per_cm": {"r²SCAN+rVV10": -1.2, "PBEsol": -1.2, "LDA": -1.2, "RPBE": -1.2, "HSE06 in the whole stack": -1.2, "PBEsol in Quantum ESPRESSO": -1.3}, "barriers_on_the_coarser_mesh_eV": {"r²SCAN+rVV10": {"for_electrons": [1.55, 1.38], "for_holes": [0.77, 0.95]}, "HSE06": {"for_electrons": [2.12, 1.94], "for_holes": [1.14, 1.32]}}, "run_times": ["search for an interface's structure with the learned potential PET-MAD, 2 runs (44 atoms): 252 to 301 s each on 32 vCPUs (AMD EPYC).", "first relaxation of a capacitor with the learned potential PET-MAD, 5 runs (56 to 68 atoms): 14 to 19 s each on 8 vCPUs (AMD EPYC, Intel Xeon).", "PBEsol single points of a capacitor, and of a crystal that repeats its film's middle, in Quantum ESPRESSO (68 atoms): 1,246 s on 32 vCPUs (AMD EPYC)."]}